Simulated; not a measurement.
{"formula": "Ba2CdSi2O7", "space_group": "P-42_1m", "property": "Bader charges", "method": {"name": "r²SCAN, with Bader's analysis of the density", "program": "our DFT code", "known_error": "In our tests on over 100 crystals, our DFT code's and VASP's mean charges of an element differed by 0.01 e in the median, and by about 0.3 e at most, in perchlorates, where our DFT code's match a calculation with all the electrons."}, "notes": ["Sites are numbered by element in the order of the structure's list, and are given only where an element's atoms differ by 0.05 e or more.", "A Bader charge is not an oxidation state: in a salt it's usually smaller, and in an alloy it also counts how the atoms share the space.", "Our own script averages the atoms' charges, and gives any maximum of the density on a bond between two like atoms of a non-metal or metalloid to those atoms.", "The remaining notes are on the crystal's structure and ground state.", "The gap in r²SCAN is typically 20 to 30% too narrow, by our tests."], "values": {"mean_charges_e": {"Ba": 1.65, "Cd": 1.31, "Si": 3.3, "O": -1.6}, "charges_of_unlike_sites_e": {"O1": -1.71, "O2": -1.63, "O3": -1.56}, "mean_basin_volumes_Å3": {"Ba": 25.0, "Cd": 17.8, "Si": 2.9, "O": 17.1}}, "structure": {"cell": {"a": 8.499, "c": 5.382}, "sites": [["Ba", "4e", 0.1655, 0.6655, 0.4904], ["Cd", "2a", 0, 0, 0], ["Si", "4e", 0.3669, 0.8669, 0.0549], ["O", "2c", 0, 0.5, 0.8578], ["O", "4e", 0.3585, 0.8585, 0.7576], ["O", "8f", 0.0757, 0.2076, 0.8008]], "relaxed_in": "r²SCAN", "starting_structure": "a guess, made by putting other elements into another crystal's structure, and relaxing or resizing it with learned potentials"}, "ground_state": {"method": "r²SCAN", "program": "our DFT code", "energy_above_hull_meV_per_atom": 0, "magnetic_order": "none"}, "run_times": {"this_property": ["Our DFT code, r²SCAN single point with Bader charges (24 atoms, 90 k-points): 58 s on 4 vCPUs (Intel Xeon)."]}}